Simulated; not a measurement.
{"formula": "MgPtTeO6", "space_group": "P4_2nm", "property": "effective masses", "method": {"name": "r²SCAN without spin–orbit coupling or phonons, as the bare bands' conductivity masses, averaged over each edge's carriers at 300 K", "program": "The DFT code and BoltzTraP2 26.3.1"}, "notes": ["A carrier's mass is the harmonic mean over directions.", "The distance to the next band is the least at one k-point, among the states within 0.1 eV of the edge.", "Spin–orbit coupling on its heavy atoms can change the masses markedly."], "caution": "Some of these results are doubtful; see the notes after them.", "structure": {"cell": {"a": 4.604, "c": 9.237}, "sites": [["Mg", "2a", 0, 0, 0], ["Pt", "2a", 0, 0, 0.3313], ["Te", "2a", 0, 0, 0.6673], ["O", "4c", 0.1887, 0.1887, 0.5034], ["O", "4c", 0.1921, 0.1921, 0.8272], ["O", "4c", 0.201, 0.201, 0.165]], "relaxed_in": "r²SCAN", "starting_structure": "a guess, made by putting other elements into another crystal's structure, and relaxing or resizing it with learned potentials"}, "values": {"electron_mass_mₑ": 0.59, "electron_masses_by_direction_mₑ": {"in the ab plane": 0.49, "along c": 1.1}, "electron_density_of_states_mass_mₑ": 0.6, "effective_density_of_conduction_states_at_300_K_per_cm3": 1.2e+19, "conduction_bottom_at": "A", "distance_to_the_next_conduction_band_eV": 0.32, "hole_mass_mₑ": 4.1, "hole_masses_by_direction_mₑ": {"in the ab plane": 3.5, "along c": 6.2}, "hole_density_of_states_mass_mₑ": 4.3, "effective_density_of_valence_states_at_300_K_per_cm3": 2.2e+20, "valence_top_at": "A", "distance_to_the_next_valence_band_eV": 0.0}, "ground_state": {"method": "r²SCAN", "program": "dft", "energy_above_hull_meV_per_atom": 0, "magnetic_order": "none"}, "notes_on_the_results": {"notes": ["The gap of these bands, 1.09 eV, is well under HSE06's with spin–orbit coupling, 2.44, so their edges may be other states than the real ones, or have other shapes.", "The remaining notes are on the crystal's structure and ground state.", "In our tests on compounds of Rh, Ir, Pd, Pt or Au with oxygen or a halogen, so narrow a gap in r²SCAN was typically 45 to 65% narrower than HSE06's, which may itself be too wide."], "on_the_method": {"known_error": "We have no test on bands as narrow as its holes', whose masses depend strongly on the functional, and whose real carriers often hop as small polarons."}}, "run_times": {"this_property": ["r²SCAN single point with band energies, 2 runs (18 atoms, 75 k-points): 12 s (bands at 7 k-points) and 23 s (bands at 40 k-points) on 4 vCPUs (AMD EPYC).", "r²SCAN single point with band energies, 4 runs (18 atoms, 75 k-points): from 10 s (bands at 78 k-points) to 22 s (bands at 320 k-points) on 16 vCPUs (AMD EPYC), summing to 66 s.", "BoltzTraP2, band interpolation and Boltzmann transport (18 atoms, 5 bands, 217 irreducible k-points): 12 s on 4 vCPUs (AMD EPYC).", "Together these used 21 vCPU-minutes."]}}